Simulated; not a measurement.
{"property": "cleavage with guests", "host": "Ir", "host_structure": "fcc", "plane": "(1 1 1)", "guest": "Ti on Ir sites", "coverage": "3.91 per nm², which is 1 in 4 of the plane's own cells", "series": ["The cleavage of fcc Ir on (1 1 1), with guests on Ir sites, 1 in 4 cells", "The cleavage of fcc Ir on (1 1 1), with Ti on Ir sites"], "definition": "The guests lie in an ordered sheet at the cut. The work of separation is the energy to part the crystal at a cut, per unit area, and so is the sum of the two new faces' energies. The rigid one moves the two sides apart with no atom relaxed, and the traction is its slope with the opening. The relaxed work's change for each guest is the guest's energy on the new face less that in the crystal, which is the segregation energy in Rice and Wang's theory of embrittlement. A negative one weakens the crystal. The number of guests is fixed, as in a fast fracture, and every cell is neutral. The relaxed work takes them from their lowest form in the crystal to their lowest on a face, and the rigid one parts the crystal as it has relaxed around them. The rigid values are those of one cut. The cut one layer further along, or one that leaves the guests on the other half, can be weaker. Other defects of the same atoms in the crystal, such as an interstitial guest beside a vacancy, weren't searched, and may be lower. The z axis is the plane's normal, so a slab's upper face is (1 1 1).", "method": "r²SCAN in VASP 6.6.1 (a patched build), on 28 sites that are 15.5 Å thick, in a cell of 5.44 × 5.44 Å at 60°, with about 12.5 Å of vacuum once they're apart. The learned potential PET-MAD ranked the plane's cuts, of which r²SCAN's lowest was taken, and searched the clean faces for a reconstruction in this cell. It then relaxed the guest from the faces' outermost Ir sites, and from each sort of Ir site in the crystal, in 22 relaxations. r²SCAN relaxed the lowest forms, and every value and structure here is DFT's. In the crystal the plane's lattice and the cell's lean were held, and its height relaxed on the coarser mesh, so the traction at no opening isn't quite zero. Moments were tried with the guest in the crystal and on a face. In the guest's relaxations, the host's own atoms were given moments only on a face whose clean form has some. Proposed forms in which a layer peels off, or a whole dense plane of a clean face slides onto other sites, were left out, since in a metastable crystal they begin another phase. The slab's middle, with 4 of its atoms, was held as in the crystal. The rest was relaxed on 25 k-points, and the energy is on 75 k-points, with Methfessel–Paxton smearing of 0.16 eV and, where its faces differ, a dipole correction. A relaxation had that only if the slab has a gap and its two vacuum levels differ by over 1 eV. The closed cell has the same points in the plane, and its cut was opened by lengthening its third vector, with fewer points along that as it opens, which can move the curve's tail by up to 3% of the work. All values are from plane waves to 600 eV and the PAW datasets Ir_sv_GW and Ti_sv_GW. Stresses were corrected for the basis's Pulay stress. Moments, parallel on each face, were tried on any d elements among the atoms that lose bonds. A magnetic state is given if it's over 4 meV lower, so where moments are just setting in, a traction can be too high by a few per cent of the peak. PBEsol, RPBE and r²SCAN+rVV10 repeated the key energies, and the traction at r²SCAN's peak, as single points on its structures, strained to their own lattices, but for r²SCAN+rVV10, which is on r²SCAN's. The other functionals had the starting moments of r²SCAN's magnetic states, and tried no others. Bader's charges are from critic2. Neighbours are listed out to 3.32 Å, or to 1.22 times the nearest one's distance if that is more, and gaps are those on the k-mesh. There is no spin–orbit coupling, zero-point motion or temperature.", "known_errors": "On the cases calculated so far, the main method missed its check against published measurements, most of them taken from abstracts or at second hand: against solutes' measured enthalpies of segregation to elements' surfaces, the sign was right in 63 of 69. The size was off by 85% (0.33 eV) at the median of 30, and typically 1.7 times the measured one, and the order was right in 87% of the pairs whose measurements differ by over 30%. In a few tests, a finer k-mesh, a thicker slab or single points in a second code, our DFT code, moved a guest's change in the relaxed work by about 0.01 eV, or under 1% of its cell's work. A harder search of 9 random cases moved none by over 0.01 eV. Those forms are included, but a face, or a guest on a site, may have a lower one too. The changes in the rigid work and the traction depend far more on the guest's form, and on how it lies to the cut: with N in AlN, two equally low forms give the first as 0.0 and −1.0 eV. ", "change_in_the_relaxed_work_eV_per_guest": {"r2SCAN": 0.43, "PBEsol": 0.39, "RPBE": 0.44, "r2SCAN+rVV10": 0.37}, "agreement_on_that_change": "The methods agree on the sign. They span 0.07 eV, or 17% of their mean size.", "change_in_the_relaxed_work_percent": {"r2SCAN": 5.4, "PBEsol": 4.6, "RPBE": 6.5, "r2SCAN+rVV10": 3.9}, "change_in_the_rigid_work_eV_per_guest": {"r2SCAN": 0.54, "PBEsol": 0.5, "RPBE": 0.53, "r2SCAN+rVV10": 0.48}, "change_in_the_peak_traction_percent": {"r2SCAN": 1.3, "PBEsol": 0.2, "RPBE": 0.9, "r2SCAN+rVV10": 0.9}, "agreement_on_the_traction's_change": "Every method is within 1.5 percentage points of zero.", "relaxed_work_of_separation_J_per_m2": {"with_guests": {"r2SCAN": 5.31, "PBEsol": 5.57, "RPBE": 4.42, "r2SCAN+rVV10": 6.13}, "clean": {"r2SCAN": 5.04, "PBEsol": 5.33, "RPBE": 4.15, "r2SCAN+rVV10": 5.9}}, "peak_traction_GPa": {"with_guests": {"r2SCAN": 43.0, "PBEsol": 44.8, "RPBE": 37.6, "r2SCAN+rVV10": 45.5}, "clean": {"r2SCAN": 42.5, "PBEsol": 44.7, "RPBE": 37.3, "r2SCAN+rVV10": 45.1}}, "cut": {"bonds_broken_in_the_cell": "12 Ir–Ir of 2.72 Å", "outermost_atoms": "4 Ir on both faces", "gap_between_its_atomic_planes_ang": 2.22}, "perfect_crystal_r2SCAN": {"space_group": "Fm-3m (225)", "conventional_cell_to_which_the_indices_refer": {"a_ang": 3.843}, "atoms": [{"element": "Ir", "neighbours_ang": "12 Ir at 2.718", "bader_charge_e": 0.0}]}, "guest_in_the_crystal_r2SCAN": {"distance_from_the_cut's_middle_ang": 1.11, "neighbours_ang": "12 Ir at 2.715", "bader_charge_e": 1.62, "expansion_along_the_normal_on_the_coarser_mesh_ang": 0.04, "that_on_the_finer_mesh_estimated_from_its_remaining_stress_ang": 0.01, "starts_on_the_coarser_mesh": [{"start": "one of the search's", "ended": "as the one given"}], "structure": {"cell_ang": [[5.435, 0.0, 0.0], [2.718, 4.707, 0.0], [-2.718, -1.569, 15.569]], "atoms_ang": ["Ir 1.359 0.785 1.095", "Ir 2.718 1.569 3.328", "Ir 4.077 2.354 5.562", "Ir 5.434 3.137 7.786", "Ir 6.794 3.923 9.961", "Ir 8.153 4.707 12.245", "Ir 2.717 3.139 1.100", "Ir 4.077 3.923 3.328", "Ir 5.434 4.708 5.559", "Ir 6.794 5.493 7.786", "Ir 8.153 6.276 10.017", "Ir 9.512 7.062 12.245", "Ir 10.871 7.845 14.457", "Ir 4.077 0.784 1.100", "Ir 5.435 1.569 3.328", "Ir 6.794 2.352 5.559", "Ir 8.155 3.137 7.786", "Ir 9.512 3.923 10.017", "Ir 10.872 4.707 12.245", "Ir 12.230 5.492 14.457", "Ir 5.436 3.139 1.100", "Ir 6.794 3.923 3.384", "Ir 8.155 4.708 5.559", "Ir 9.512 5.492 7.783", "Ir 10.871 6.276 10.017", "Ir 12.230 7.061 12.250", "Ir 13.589 7.845 14.457", "Ti 9.512 5.492 14.457"]}}, "guest_on_a_face_r2SCAN": {"face": "upper", "height_over_the_host's_outermost_atom_ang": 0.08, "neighbours_ang": "9 Ir at 2.718", "bader_charge_e": 1.58, "work_function_eV": {"upper_face": 5.27, "lower_face": 5.52}, "starts_on_the_coarser_mesh": [{"start": "one of the search's", "ended": "as the one given"}], "structure": {"cell_ang": [[5.435, 0.0, 0.0], [2.718, 4.707, 0.0], [0.0, 0.0, 25.8]], "atoms_ang": ["Ir 1.359 0.784 6.300", "Ir 2.720 1.569 8.463", "Ir 4.077 2.353 10.685", "Ir 5.436 3.138 12.907", "Ir 6.795 3.922 15.084", "Ir 8.164 4.713 17.367", "Ir 2.720 3.137 6.303", "Ir 4.077 3.920 8.463", "Ir 5.437 4.706 10.674", "Ir 6.795 5.491 12.907", "Ir 8.155 6.275 15.144", "Ir 9.513 7.048 17.367", "Ir 10.890 7.834 19.518", "Ir 4.077 0.785 6.303", "Ir 5.434 1.569 8.463", "Ir 6.795 2.354 10.674", "Ir 8.154 3.138 12.907", "Ir 9.513 3.923 15.144", "Ir 10.861 4.713 17.367", "Ir 12.230 5.513 19.518", "Ir 5.435 3.137 6.303", "Ir 6.795 3.922 8.466", "Ir 8.153 4.706 10.674", "Ir 9.513 5.491 12.907", "Ir 10.871 6.275 15.144", "Ir 12.230 7.060 17.395", "Ir 13.570 7.834 19.518", "Ti 9.513 5.491 19.594"]}}, "clean_slab_r2SCAN": {"work_function_eV": 5.52, "largest_move_from_the_crystal's_sites_ang": 0.06}, "rigid_opening_with_guests_r2SCAN": {"columns": ["opening_ang", "energy_J_per_m2", "traction_GPa"], "rows": ["0 | 0.0 | 0.52", "0.25 | 0.552 | 36.6", "0.45 | 1.371 | 43.0", "0.65 | 2.215 | 40.3", "0.9 | 3.129 | 32.5", "1.4 | 4.351 | 17.1", "2.2 | 5.143 | 4.92", "apart | 5.457 | –"]}, "rigid_opening_clean_r2SCAN": {"columns": ["opening_ang", "energy_J_per_m2", "traction_GPa"], "rows": ["0 | 0.0 | 0.13", "0.25 | 0.559 | 36.9", "0.45 | 1.374 | 42.5", "0.65 | 2.193 | 38.8", "0.9 | 3.059 | 30.3", "1.4 | 4.162 | 15.0", "2.2 | 4.844 | 4.21", "apart | 5.117 | –"]}, "run_times": ["r²SCAN relaxation of the crystal, in VASP (1 atoms): 229 s on 16 vCPUs (AMD EPYC).", "a search of cuts and their faces on the learned potential PET-MAD (7 atoms): 72 s on 16 vCPUs (Intel Xeon).", "r²SCAN relaxation of a slab, in VASP (7 atoms): 129 s on 16 vCPUs (AMD EPYC).", "r²SCAN trial of moments, in VASP (7 atoms): 237 s on 16 vCPUs (Intel Xeon).", "r²SCAN relaxation of a slab, from a shake, in VASP (7 atoms): 463 s on 16 vCPUs (Intel Xeon).", "a search of faces in a wider cell on the learned potential PET-MAD (28 atoms): 228 s on 16 vCPUs (AMD EPYC).", "r²SCAN relaxation of a slab, in VASP, 2 runs (28 atoms): 318 to 841 s each on 32 vCPUs (AMD EPYC).", "r²SCAN trial of moments, in VASP, 3 runs (28 atoms): 802 to 1,782 s each on 32 vCPUs (AMD EPYC, Intel Xeon).", "r²SCAN relaxation of a slab, from a shake, in VASP (28 atoms): 2,228 s on 32 vCPUs (AMD EPYC).", "a search of a guest's sites on the learned potential PET-MAD (28 atoms): 99 s on 16 vCPUs (AMD EPYC).", "r²SCAN single point of the closed cell, in VASP, 3 runs (28 atoms): 291 to 588 s each on 32 vCPUs (AMD EPYC, Intel Xeon).", "r²SCAN single point of a slab, in VASP, 4 runs (28 atoms): 867 to 3,118 s each on 32 vCPUs (AMD EPYC, Intel Xeon).", "r²SCAN single point of a partly opened cut, in VASP, 12 runs (28 atoms): 573 to 1,535 s each on 32 vCPUs (AMD EPYC, Intel Xeon).", "PBEsol relaxation of the crystal, in VASP (1 atoms): 30 s on 16 vCPUs (AMD EPYC).", "PBEsol single point of the closed cell, in VASP, 2 runs (28 atoms): 295 to 489 s each on 32 vCPUs (AMD EPYC).", "PBEsol single point of a slab, in VASP, 4 runs (28 atoms): 320 to 2,462 s each on 32 vCPUs (AMD EPYC, Intel Xeon).", "PBEsol single point of a partly opened cut, in VASP, 2 runs (28 atoms): 283 to 454 s each on 32 vCPUs (AMD EPYC, Intel Xeon).", "RPBE relaxation of the crystal, in VASP (1 atoms): 33 s on 16 vCPUs (AMD EPYC).", "RPBE single point of the closed cell, in VASP, 2 runs (28 atoms): 279 to 353 s each on 32 vCPUs (AMD EPYC).", "RPBE single point of a slab, in VASP, 4 runs (28 atoms): 313 to 1,764 s each on 32 vCPUs (AMD EPYC, Intel Xeon).", "RPBE single point of a partly opened cut, in VASP, 2 runs (28 atoms): 412 to 421 s each on 32 vCPUs (AMD EPYC, Intel Xeon).", "r²SCAN+rVV10 single point of the closed cell, in VASP, 2 runs (28 atoms): 389 to 614 s each on 32 vCPUs (AMD EPYC, Intel Xeon).", "r²SCAN+rVV10 single point of a slab, in VASP, 4 runs (28 atoms): 899 to 1,580 s each on 32 vCPUs (AMD EPYC, Intel Xeon).", "r²SCAN+rVV10 single point of a partly opened cut, in VASP, 2 runs (28 atoms): 927 to 936 s each on 32 vCPUs (AMD EPYC, Intel Xeon).", "r²SCAN relaxation of the crystal with its guest, in VASP (28 atoms): 891 s on 32 vCPUs (AMD EPYC)."]}